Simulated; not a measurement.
{"formula": "GaTi2V2Se8", "space_group": "Imm2", "property": "orbital make-up of the electronic states", "method": {"name": "r²SCAN, with Löwdin's projections of the states", "program": "our DFT code", "known_error": "In our tests on 61 crystals, our DFT code and VASP agreed within 0.05 eV on a centre and 1 point on a share nine times in ten, but another choice of orbitals often changes a share by 10 to 60% of itself, and typically moves a centre by 0.1 eV, or by 0.3 for an early metal's d and 0.7 for a metal's p."}, "notes": ["Our DFT code projects the states on free atoms' orbitals, made orthogonal by Löwdin's method, and our own script averages over energy, so counts and shares are approximate.", "A shell's centre is the mean energy of the middle 80% of its filled states, over all its element's atoms, and its marks are the means around their 10% and 90% points. Its count includes its share of the bonds, so a formally empty shell has one too.", "Energies are from the valence-band top, and states are counted down to −17 eV. A shell may have gaps between its marks, so its centre is a mean and needn't be a level. Weight in a distant band can pull a mark far out, and the centre too.", "The shares of the highest filled and the lowest empty state are means over any states that are degenerate with them. Those within 0.3 eV can differ, since a flatter band nearby can outweigh that state.", "The rest of the states lies in shells that aren't named, such as most elements' outer s, or in no orbital, as between the atoms. Most metals' empty p shells aren't projected on, so their neighbours' counts and shares take in part of that weight.", "These states are calculated without spin–orbit coupling, which would split Se 4p.", "The remaining notes are on the crystal's structure and ground state.", "r²SCAN can choose the wrong magnetic order, or give one to a crystal that really has none."], "caution": "The crystal's structure or ground state is in some doubt; see the notes after the results.", "values": {"filled_shells": {"Ga 4s": {"electrons_per_atom": 1.1, "centre_eV": -7.71, "lower_mark_eV": -13.8, "upper_mark_eV": -4.1}, "Ga 4p": {"electrons_per_atom": 1.7, "centre_eV": null, "lower_mark_eV": null, "upper_mark_eV": -1.9}, "Ti 3d": {"electrons_per_atom": 2.7, "centre_eV": -2.65, "lower_mark_eV": null, "upper_mark_eV": -0.6}, "V 3d": {"electrons_per_atom": 3.7, "centre_eV": -1.67, "lower_mark_eV": -4.4, "upper_mark_eV": -0.3}, "Se 4p": {"electrons_per_atom": 4.5, "centre_eV": -3.02, "lower_mark_eV": -5.0, "upper_mark_eV": -1.4}}, "shares_within_0.3_eV_of_the_valence_band_top_percent": {"V 3d": 54, "Ti 3d": 23, "Se 4p": 20, "the rest": 2}, "shares_within_0.3_eV_of_the_conduction_band_bottom_percent": {"Ti 3d": 71, "Se 4p": 11, "V 3d": 10, "Ga 4s": 2, "Ga 4p": 1, "the rest": 4}, "shares_of_the_highest_filled_state_percent": {"V 3d": 49, "Ti 3d": 29, "Se 4p": 20, "the rest": 2}, "shares_of_the_lowest_empty_state_percent": {"Ti 3d": 56, "V 3d": 20, "Se 4p": 11, "Ga 4s": 7, "Ga 4p": 1, "the rest": 5}}, "structure": {"cell": {"a": 7.324, "b": 7.381, "c": 10.476}, "sites": [["Ga", "2a", 0, 0, 0], ["Ti", "4d", 0, 0.2256, 0.3869], ["V", "4c", 0.2158, 0, 0.6044], ["Se", "4c", 0.2477, 0, 0.3639], ["Se", "4c", 0.2613, 0, 0.8563], ["Se", "4d", 0, 0.2604, 0.6186], ["Se", "4d", 0, 0.2759, 0.127]], "relaxed_in": "r²SCAN", "starting_structure": "a guess, made by putting other elements into another crystal's structure, and relaxing or resizing it with learned potentials"}, "ground_state": {"method": "r²SCAN", "program": "our DFT code", "energy_above_hull_meV_per_atom": 0, "magnetic_order": "antiferromagnetic"}, "notes_on_the_results": {"notes": ["Part of Ga 4p lies far down, among the s bands, which pull its lower mark down to −13.4 eV, and can pull its centre too, which comes out at −6.43 eV, so neither is given as a value.", "Part of Ti 3d lies far down, among the s bands, which pull its lower mark down to −6.7 eV, so that isn't given as a value.", "The remaining notes are on the crystal's structure and ground state.", "Calculated moments can open a gap as narrow as this crystal's in one that is really a metal, as r²SCAN's do in TaSe₂, though a real gap may also be wider."]}, "run_times": {"this_property": ["Our DFT code, r²SCAN single point with density of states (26 atoms, 5×5×5 k-mesh, 9×9×9 k-mesh for the density of states, spin-polarised): 5.3 min on 16 vCPUs (AMD EPYC)."]}}